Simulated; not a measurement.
{"formula": "Y4Cu3Sb8", "space_group": "I-42m", "property": "orbital make-up of the electronic states", "method": {"name": "r²SCAN, with Löwdin's projections of the states", "program": "our DFT code", "known_error": "In our tests on 61 crystals, our DFT code and VASP agreed within 0.05 eV on a centre and 1 point on a share nine times in ten, but another choice of orbitals often changes a share by 10 to 60% of itself, and typically moves a centre by 0.1 eV, or by 0.3 for an early metal's d and 0.7 for a metal's p."}, "notes": ["Our DFT code projects the states on free atoms' orbitals, made orthogonal by Löwdin's method, and our own script averages over energy, so counts and shares are approximate.", "A shell's centre is the mean energy of the middle 80% of its filled states, over all its element's atoms, and its marks are the means around their 10% and 90% points. Its count includes its share of the bonds, so a formally empty shell has one too.", "Energies are from the Fermi level, and states are counted down to −12 eV, or −17 for Y 4d, Sb 5s and Sb 5p. A shell may have gaps between its marks, so its centre is a mean and needn't be a level. Weight in a distant band can pull a mark far out, and the centre too.", "Densities of states are of both spins, and are converged to about 5%, except beside narrow peaks and in dips. Those at the Fermi level are averaged over about 0.1 eV, so beside a steep edge they take in its tail.", "The rest of the states lies in shells that aren't named, such as most elements' outer s, or in no orbital, as between the atoms. Most metals' empty p shells aren't projected on, so their neighbours' counts and shares take in part of that weight.", "The d shell of Y is wide enough to take in part of the neighbours' states, so its weight in the filled states and at the Fermi level can be too high.", "These states are calculated without spin–orbit coupling, which would split Sb 5p."], "structure": {"cell": {"a": 6.112, "c": 19.294}, "sites": [["Y", "8i", 0.2467, 0.2467, 0.1217], ["Cu", "2a", 0, 0, 0], ["Cu", "4c", 0, 0.5, 0], ["Sb", "4d", 0, 0.5, 0.25], ["Sb", "4e", 0, 0, 0.25], ["Sb", "8i", 0.2438, 0.2438, 0.4263]], "relaxed_in": "r²SCAN", "starting_structure": "a guess, made by putting other elements into another crystal's structure, and relaxing or resizing it with learned potentials"}, "values": {"filled_shells": {"Y 4d": {"electrons_per_atom": 2.2, "centre_eV": -2.77, "lower_mark_eV": null, "upper_mark_eV": -0.6}, "Cu 3d": {"electrons_per_atom": 9.7, "centre_eV": -3.42, "lower_mark_eV": -4.3, "upper_mark_eV": -2.2}, "Sb 5s": {"electrons_per_atom": 1.6, "centre_eV": -9.57, "lower_mark_eV": -11.4, "upper_mark_eV": -4.8}, "Sb 5p": {"electrons_per_atom": 3.6, "centre_eV": -3.07, "lower_mark_eV": -6.0, "upper_mark_eV": -0.9}}, "states_at_the_fermi_level_per_eV_per_atom": 0.28, "mean_states_per_eV_per_atom_in_ranges_from_the_fermi_level": {"−1.5 to 0 eV": 0.45, "−0.3 to 0 eV": 0.34, "0 to 0.3 eV": 0.35, "0 to 1.5 eV": 0.24}, "shares_at_the_fermi_level_percent": {"Sb 5p": 61, "Y 4d": 22, "Cu 3d": 7, "Sb 5s": 5, "the rest": 5}, "states_at_the_fermi_level_per_eV_per_atom_of_its_element": {"Y 4d": 0.23, "Cu 3d": 0.093, "Sb 5s": 0.028, "Sb 5p": 0.32}}, "ground_state": {"method": "r²SCAN", "program": "our DFT code", "energy_above_hull_meV_per_atom": 5, "magnetic_order": "none"}, "notes_on_the_results": {"notes": ["Part of Y 4d lies far down, among the s bands, which pull its lower mark down to −8.3 eV, so that isn't given as a value.", "Within 1.5 eV of the Fermi level the density of states, per eV and atom and averaged over about 0.1 eV, is highest (0.63) at −1.35 eV. Within 1.5 eV of the Fermi level it is lowest (0.16) at +1.20 eV."]}, "run_times": {"this_property": ["Our DFT code, r²SCAN single point with density of states (15 atoms, 6×6×6 k-mesh, 11×11×11 k-mesh for the density of states): 79 s on 16 vCPUs (AMD EPYC)."]}}